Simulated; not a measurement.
{"subject": "a clean grain boundary", "material": "Ge (diamond)", "boundary": "Σ59 (7-13)[11-2] symmetric tilt boundary", "method": "Plane-wave PAW DFT in our DFT code, at 0 K, without vibrations or spin–orbit coupling. The cell is a periodic bicrystal of 80 atoms, with two equivalent boundaries about 15 Å apart. r²SCAN relaxed its atoms (to 0.01 eV/Å, from a shaken start in place of the program's test for saddles) and its third vector, with the other two held at r²SCAN's bulk lattice. The boundary's energy is the bicrystal's excess over the perfect crystal, on the same k-points in the plane. The work of separation is the energy to part one boundary into two faces in the same repeat, so it has no plastic work and no larger reconstruction. The faces are as the cut leaves them, and may keep part of the boundary. They may also be rough, or rebuild within that repeat as they relax. r²SCAN relaxed the faces on a coarser mesh, and their energy is on the bicrystal's. The values in HSE06 and PBEsol are single points on r²SCAN's structures, scaled evenly to each method's own bulk volume. The bicrystal's mesh has 6 k-points (5 in HSE06), a Gaussian smearing of 0.01 eV is extrapolated to none, and the smooth cutoff's middle is 450 eV in r²SCAN, 300 eV in HSE06 and 450 eV in PBEsol. The search for lower electronic states was on for these energies.", "search": "Potentials only proposed the structures. 1,318 trials, many with annealing, varied the grains' slide and the boundary's number of atoms, in repeats of up to 2 coincidence cells. Most ran on Tersoff's and Kumagai's potentials for silicon, scaled to this lattice, and the learned potential PET-MAD ranked the best. The first two searches, which were independent, ended on the same energy. r²SCAN relaxed 4 candidates, and this is the lowest that ended soundly, or the simplest within 0.003 J/m² plus 0.7% of it. The cut is the weakest that the potential found in 290 trials. It tried flat and wavy cuts, and others from annealing which side each atom goes to, on a fitted count of broken bonds.", "lab_check": "Our energies of semiconductors' boundaries have no lab check, as we found no usable measurement in Si or Ge.", "our_tests": "These are of samples from all our crystals. Of 62 boundaries searched again, about three times as long and from other seeds, 4 fell by 3 to 5% in energy and no other by over 1%. In 30, grains 1.7 times as thick changed the energy by 1.3% on average (at most 6.5%), and the excess volume by 0.03 Å (10% of its mean). Relaxing 13 again, with no symmetry and the program's own tolerances and test for saddles, left 12 within 0.5%, while one grain of the other transformed. On six, VASP's r²SCAN was within 3% of our DFT code's in the work of separation, and in the energy within 4%, or 0.003 J/m² for a twin of 0.02.", "doubts": ["Its work of separation is an upper bound, as a larger repeat or a further search may find a weaker cut."], "geometry": {"relation": "The upper grain is the lower one turned by 180° about the boundary's normal.", "disorientation_deg": 46.0, "lower_grain's_directions": {"x": "[11-2]", "y": "[-1 17 8]"}, "r²SCAN_lattice_constants_A": [5.677, 5.677, 5.677], "in_series": ["symmetric tilt about [11-2], at 85.1° (the tilt angle, which is 0° on (1-10))"]}, "boundary_energy_J_m2": {"r²SCAN": 0.643, "HSE06": 0.634, "PBEsol": 0.542}, "work_of_separation_J_m2": {"r²SCAN": 1.71, "HSE06": 1.73, "PBEsol": 1.58}, "agreement": "The methods agree on the sign of the boundary's energy, and span 16% of r²SCAN's value. The methods agree on the sign of the work of separation, and span 9% of r²SCAN's value.", "r²SCAN_plain_faces": {"about": "r²SCAN relaxed the perfect crystal's slab, 14 Å thick or more and in its smallest repeat, at the flat cut on this plane that the potential found weakest. Where the grains' planes differ, it's the mean of their two slabs. The work to those faces is the work of that cleaving less the boundary's energy.", "work_of_cleaving_the_perfect_crystal_J_m2": 2.36, "work_of_separation_to_those_faces_J_m2": 1.72}, "r²SCAN_form": {"about": "A bond joins atoms within 3.07 Å. An atom is disturbed if its nearest shells, of twelve or more atoms, lie, as a root mean square, over a tenth of the shortest bond from their places in either grain. A hole's radius is the distance from its middle to the nearest nucleus. Counts are for one boundary.", "excess_volume_A3_per_A2": 0.07, "repeat_in_coincidence_cells": 1, "repeat's_area_A2": 61.9, "the_boundary's_plane_is": "no mirror or glide plane", "disturbed_atoms_per_nm2": 32.3, "net_bonds_missing_per_nm2": 0.0, "bonds_cut_in_separation_per_nm2": 11.3, "shortest_distances_A": {"bicrystal": {"Ge–Ge": 2.37}, "bulk": {"Ge–Ge": 2.46}}, "roomiest_hole's_radius_A": {"bicrystal": 2.8, "bulk": 2.46}}, "r²SCAN_sites": {"about": "The 12 most disturbed of the boundary's unlike sites, and then the bulk's.", "columns": ["element", "height_over_the_boundary_A", "in_each_repeat", "bonds", "shortest_bond_A", "mean_bond_A", "voronoi_volume_A3", "bader_charge_e"], "rows": [["Ge", 0.14, 1, 4, 2.37, 2.43, 21.8, -0.05], ["Ge", 0.07, 1, 4, 2.49, 2.55, 26.0, 0.03], ["Ge", -0.68, 1, 4, 2.41, 2.45, 23.0, -0.02], ["Ge", 0.51, 1, 4, 2.39, 2.45, 22.8, -0.03], ["Ge", -1.36, 1, 4, 2.39, 2.47, 23.7, -0.01], ["Ge", 1.15, 1, 4, 2.42, 2.46, 23.5, 0.0], ["Ge", 0.98, 1, 4, 2.45, 2.49, 24.2, -0.01], ["Ge", -1.08, 1, 4, 2.41, 2.46, 23.1, 0.01], ["Ge", -1.85, 1, 4, 2.44, 2.47, 24.4, -0.03], ["Ge", 2.05, 1, 4, 2.37, 2.41, 21.8, -0.03], ["Ge", -1.91, 1, 4, 2.41, 2.46, 23.2, 0.0], ["Ge", 2.04, 1, 4, 2.39, 2.44, 22.4, 0.01], ["Ge", "bulk", null, 4, 2.46, 2.46, 22.9, 0.0]]}, "band_edges_eV": {"about": "The bicrystal's levels are of its sampled k-points alone, which can miss their extremes by tenths of an eV, and a level within about 0.05 eV of an edge can't be told from it. The grains' edges are the perfect crystal's, aligned by the potentials at the atoms in their middles, and where the grains differ, the edge nearer to midgap is taken, and their offset alone narrows the cell's gap. A level beyond its edge, or a gap wider than the crystal's, comes from that sampling or the thin grains, and means only that no level was found in the gap there.", "r²SCAN": {"gap": 0.33, "the_perfect_crystal's_gap": 0.35, "highest_filled_level_over_the_valence_edge": -0.05, "lowest_empty_level_over_the_conduction_edge": -0.06}, "HSE06": {"gap": 0.65, "the_perfect_crystal's_gap": 0.71, "highest_filled_level_over_the_valence_edge": -0.04, "lowest_empty_level_over_the_conduction_edge": -0.11}}, "r²SCAN_other_forms": [{"repeat_in_coincidence_cells": 2, "boundary_energy_J_m2": 0.654, "excess_volume_A3_per_A2": 0.22}, {"repeat_in_coincidence_cells": 1, "boundary_energy_J_m2": 0.658, "excess_volume_A3_per_A2": -0.06}], "r²SCAN_structure": {"about": "The relaxed bicrystal, in Cartesian Å. One boundary lies at z = 14.85, and the other at about 0.", "cell": [[6.952, 0.0, 0.0], [1.159, 8.9, 0.0], [0.0, 0.0, 29.708]], "atoms": ["Ge 2.71 4.14 0.07", "Ge 3.85 0.31 0.14", "Ge 5.93 1.60 0.51", "Ge 4.79 5.29 0.98", "Ge 1.43 8.53 1.15", "Ge 6.00 3.44 2.04", "Ge 2.48 0.01 2.05", "Ge 1.44 3.89 2.30", "Ge 4.75 6.92 2.83", "Ge 7.12 7.63 3.12", "Ge 2.52 1.98 3.46", "Ge 4.83 2.57 4.03", "Ge 1.39 5.69 4.04", "Ge 5.99 0.55 4.83", "Ge 3.64 6.23 4.85", "Ge 1.33 1.20 5.48", "Ge 4.82 4.30 5.76", "Ge 7.16 4.93 6.11", "Ge 3.66 8.13 6.39", "Ge 5.99 8.71 6.88", "Ge 1.34 3.01 7.14", "Ge 3.65 3.55 7.77", "Ge 7.15 6.74 7.79", "Ge 2.49 7.37 8.42", "Ge 4.84 1.57 8.60", "Ge 7.13 2.25 9.17", "Ge 3.63 5.42 9.39", "Ge 5.99 5.98 9.83", "Ge 1.37 0.31 10.04", "Ge 3.71 0.78 10.62", "Ge 7.08 4.04 10.87", "Ge 2.43 4.63 11.42", "Ge 6.11 7.73 11.53", "Ge 1.42 8.48 12.07", "Ge 3.66 2.65 12.20", "Ge 5.90 3.32 12.94", "Ge 2.54 6.52 13.01", "Ge 4.92 6.84 13.50", "Ge 7.09 1.39 13.77", "Ge 2.47 1.95 14.18", "Ge 5.41 4.76 14.92", "Ge 4.26 8.59 14.99", "Ge 2.18 7.30 15.37", "Ge 3.32 3.61 15.83", "Ge 6.68 0.37 16.00", "Ge 2.11 5.47 16.90", "Ge 5.63 8.89 16.90", "Ge 6.68 5.01 17.16", "Ge 3.36 1.98 17.69", "Ge 0.99 1.27 17.97", "Ge 5.60 6.92 18.32", "Ge 3.28 6.33 18.89", "Ge 6.72 3.21 18.89", "Ge 2.12 8.35 19.69", "Ge 4.47 2.67 19.70", "Ge 6.78 7.70 20.33", "Ge 3.29 4.60 20.62", "Ge 0.95 3.97 20.96", "Ge 4.46 0.77 21.25", "Ge 2.12 0.20 21.74", "Ge 6.77 5.89 21.99", "Ge 4.46 5.35 22.63", "Ge 0.96 2.17 22.64", "Ge 5.62 1.53 23.27", "Ge 3.27 7.33 23.46", "Ge 0.98 6.65 24.02", "Ge 4.48 3.49 24.25", "Ge 2.12 2.92 24.68", "Ge 6.74 8.59 24.89", "Ge 4.40 8.12 25.48", "Ge 1.03 4.86 25.72", "Ge 5.68 4.27 26.27", "Ge 2.01 1.17 26.38", "Ge 6.69 0.42 26.92", "Ge 4.45 6.25 27.06", "Ge 2.21 5.58 27.80", "Ge 5.57 2.38 27.86", "Ge 3.19 2.06 28.35", "Ge 1.02 7.51 28.63", "Ge 5.64 6.95 29.03"]}, "notes_on_the_results": {"doubts": ["In r²SCAN, HSE06 and PBEsol the cleaved cell is spin-polarised."]}, "run_times": ["search for the boundary's low forms, on Tersoff's potential for silicon (in LAMMPS) and the learned potential PET-MAD: 797 s on 16 vCPUs (Intel Xeon).", "search for the boundary's low forms, on Kumagai's potential for silicon (in LAMMPS) and the learned potential PET-MAD: 868 s on 16 vCPUs (AMD EPYC).", "r²SCAN relaxation of the bulk, in our DFT code (2 atoms): 6 s on 16 vCPUs (AMD EPYC).", "r²SCAN relaxation of one form of the boundary, with single points of it and of the perfect crystal, in our DFT code, 4 runs (80 to 168 atoms): 140 to 689 s each on 16 vCPUs (Intel Xeon).", "r²SCAN single points of the bicrystal and the perfect crystal, in our DFT code (80 atoms): 125 s on 16 vCPUs (AMD EPYC).", "search for the weakest cut, on the learned potential PET-MAD (80 atoms): 44 s on 16 vCPUs (Intel Xeon).", "r²SCAN relaxation and single point of the cleaved cell, in our DFT code, 2 runs (80 atoms): 938 to 2,697 s each on 16 vCPUs (AMD EPYC, Intel Xeon).", "search for the weakest cut, by annealing on broken bonds and then on the learned potential PET-MAD (80 atoms): 151 s on 16 vCPUs (AMD EPYC).", "r²SCAN relaxation and single point of the cleaved cell, in our DFT code (80 atoms): 31 s on one H100.", "HSE06 relaxation of the bulk, in our DFT code (2 atoms): 26 s on 16 vCPUs (AMD EPYC).", "HSE06 single points of the bicrystal and the perfect crystal, in our DFT code (80 atoms): 41 s on one H100.", "HSE06 single point of the cleaved cell, in our DFT code (80 atoms): 95 s on one H100.", "PBEsol relaxation of the bulk, in our DFT code (2 atoms): 5 s on 16 vCPUs (AMD EPYC).", "PBEsol single points of the bicrystal and the perfect crystal, in our DFT code (80 atoms): 18 s on one H100.", "PBEsol single point of the cleaved cell, in our DFT code (80 atoms): 16 s on one H100.", "r²SCAN single points of the bicrystal and the perfect crystal, in our DFT code, 2 runs (84 to 168 atoms): 14 to 20 s each on one H100.", "search for the perfect crystal's weakest flat cut, on the learned potential PET-MAD (38 atoms): 28 s on 8 vCPUs (AMD EPYC).", "r²SCAN relaxation and single point of the cleaved cell, in our DFT code (38 atoms): 815 s on 8 vCPUs (AMD EPYC)."]}